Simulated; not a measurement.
{"material": "amorphous Si₈₂Ta₁₈ oxynitride with 22% N", "family": "silicate, aluminate and oxynitride glasses", "design": {"Al": 0, "Mg": 0, "Sr": 0, "La": 0, "Y": 0, "Sc": 0, "Ta": 18, "Ti": 0, "nitrogen": 22}, "nominal_atomic_percent": {"Si": 28.44, "Ta": 6.24, "O": 50.94, "N": 14.37}, "method": "One small cell of this glass, which a learned potential quenched from the melt. r²SCAN in the DFT code relaxed the atoms without spin, in a cell whose volume the potential had set, and HSE06 was run on the result. A gap lies between a cell's highest filled and lowest empty levels at Γ, so tail and defect states count. The formation energy is from the elements' crystals and O₂ and N₂ molecules, with no correction. The quench is many orders of magnitude faster than any real melt's, and the glass has no hydrogen or pores, so a deposited film may be denser or lighter. This composition may crystallise, unmix or lose nitrogen when it is really melted.", "check_against_measurements": "None of these values has been checked against measurements.", "atoms_in_the_cell": {"N": 11, "O": 40, "Si": 22, "Ta": 5}, "shows_crystalline_order": false, "formation_energy_ev_per_atom": -2.406, "r2scan_gap_ev": 2.971, "hse06_gap_ev": 3.96, "relaxation": {"converged": true, "steps": 17, "energy_change_ev": -0.363, "largest_force_left_ev_per_angstrom": 0.02}, "structure_from_the_learned_potential": {"cubic_cell_side_angstrom": 10.356, "positions_angstrom": {"N": [[5.258, 10.112, 6.002], [3.626, 4.201, 1.067], [2.636, 7.798, 9.26], [7.34, 0.684, 3.327], [8.045, 3.315, 2.229], [9.078, 2.591, 5.422], [0.567, 9.133, 7.886], [0.539, 8.897, 5.077], [3.354, 10.213, 8.18], [7.245, 1.352, 0.387], [2.018, 6.521, 4.393]], "O": [[8.16, 1.973, 8.122], [9.345, 7.292, 0.767], [0.666, 6.012, 9.201], [6.214, 2.503, 4.96], [5.454, 5.364, 2.569], [1.427, 3.61, 5.679], [10.13, 2.211, 0.979], [2.677, 4.066, 3.472], [9.121, 9.848, 1.53], [6.255, 4.15, 0.353], [4.277, 8.783, 0.702], [4.047, 2.41, 9.58], [3.475, 8.247, 6.205], [3.209, 2.357, 7.234], [5.449, 2.458, 2.128], [5.206, 7.786, 3.141], [2.254, 1.618, 1.699], [5.11, 8.262, 8.37], [3.037, 4.975, 8.971], [3.803, 1.859, 4.223], [9.858, 6.384, 4.528], [0.13, 4.303, 2.641], [0.359, 2.301, 7.6], [1.544, 0.847, 5.939], [4.504, 6.088, 5.083], [0.579, 8.001, 2.577], [1.387, 0.185, 10.04], [9.288, 4.754, 0.241], [1.63, 2.935, 9.881], [8.419, 8.031, 3.253], [6.649, 9.227, 1.419], [9.382, 0.218, 6.596], [8.794, 7.027, 8.717], [4.962, 6.43, 0.035], [5.71, 1.113, 8.354], [7.833, 9.827, 8.77], [2.305, 6.16, 6.962], [7.031, 6.29, 4.513], [4.636, 10.207, 2.884], [8.363, 7.964, 6.097]], "Si": [[8.379, 7.182, 4.641], [1.969, 9.437, 8.908], [4.399, 9.205, 7.157], [0.586, 9.938, 6.274], [3.125, 6.772, 5.678], [4.087, 1.418, 8.296], [7.616, 0.155, 1.684], [0.748, 7.624, 4.16], [4.31, 7.801, 9.754], [7.192, 0.997, 9.022], [5.065, 5.106, 0.99], [9.268, 1.867, 6.932], [1.692, 2.309, 6.633], [3.07, 3.678, 9.922], [5.175, 8.966, 2.035], [5.535, 6.37, 3.842], [9.45, 8.323, 2.006], [2.134, 6.28, 8.584], [9.601, 6.228, 9.937], [1.21, 1.645, 0.426], [6.743, 2.825, 1.181], [9.53, 3.674, 1.458]], "Ta": [[3.569, 2.696, 2.513], [1.134, 4.738, 4.211], [5.381, 0.762, 4.455], [7.826, 2.42, 4.042], [8.956, 8.673, 7.776]]}}, "structure_relaxed_by_dft": {"cubic_cell_side_angstrom": 10.356, "positions_angstrom": {"N": [[5.223, 10.125, 5.957], [3.656, 4.194, 0.996], [2.691, 7.82, 9.295], [7.347, 0.74, 3.322], [8.025, 3.329, 2.165], [9.126, 2.664, 5.357], [0.612, 9.31, 8.042], [0.16, 8.509, 5.719], [3.402, 10.21, 8.193], [7.288, 1.331, 0.33], [1.773, 6.454, 4.548]], "O": [[8.271, 2.007, 8.081], [9.522, 7.292, 0.929], [0.768, 6.01, 9.339], [6.251, 2.524, 4.963], [5.384, 5.261, 2.549], [1.57, 3.454, 5.543], [10.158, 2.247, 0.946], [2.716, 4.219, 3.386], [9.128, 9.842, 1.59], [6.257, 4.145, 0.296], [4.347, 8.888, 0.617], [4.081, 2.395, 9.518], [3.4, 8.261, 6.169], [3.319, 2.281, 7.134], [5.453, 2.402, 2.06], [5.109, 7.714, 3.003], [2.272, 1.747, 1.729], [5.129, 8.237, 8.296], [3.135, 4.992, 8.945], [3.818, 1.948, 4.201], [9.571, 6.312, 4.595], [0.108, 4.33, 2.601], [0.503, 2.223, 7.462], [1.667, 0.666, 5.817], [4.328, 6.092, 4.997], [0.433, 8.184, 2.987], [1.527, 0.225, 10.161], [9.282, 4.809, 0.223], [1.657, 2.964, 9.839], [8.249, 8.036, 3.303], [6.674, 9.244, 1.446], [9.438, 0.263, 6.512], [8.963, 7.124, 8.766], [5.016, 6.483, 0.046], [5.806, 1.13, 8.294], [7.914, 9.819, 8.601], [2.275, 6.178, 7.03], [6.84, 6.207, 4.478], [4.665, 10.192, 2.911], [7.996, 7.9, 6.126]], "Si": [[8.126, 7.148, 4.67], [2.023, 9.477, 8.988], [4.384, 9.193, 7.11], [0.629, 9.925, 6.405], [3.014, 6.764, 5.709], [4.182, 1.394, 8.251], [7.634, 0.174, 1.692], [0.433, 7.498, 4.472], [4.372, 7.845, 9.724], [7.304, 0.984, 8.937], [5.075, 5.113, 0.932], [9.349, 1.904, 6.849], [1.833, 2.16, 6.499], [3.114, 3.665, 9.856], [5.18, 8.984, 2.002], [5.381, 6.33, 3.772], [9.4, 8.345, 2.163], [2.192, 6.294, 8.649], [9.695, 6.296, 10.018], [1.254, 1.704, 0.426], [6.744, 2.81, 1.112], [9.511, 3.699, 1.415]], "Ta": [[3.615, 2.774, 2.487], [1.14, 4.633, 4.167], [5.372, 0.809, 4.436], [7.831, 2.496, 4.009], [9.041, 8.627, 7.6]]}}, "run_times": ["a learned potential's quench at 7 K/ps in LAMMPS, 4 melts to a run, 4 runs (398 atoms): 3,648 to 5,064 s each on 4 vCPUs (AMD EPYC).", "a learned potential's quench of 6 small cells in LAMMPS (78 atoms): 178 s on 4 vCPUs (AMD EPYC).", "r²SCAN relaxation, 6 runs (78 to 80 atoms): 36 to 111 s each on 16 vCPUs (AMD EPYC, Intel Xeon).", "r²SCAN single point, 6 runs (78 to 80 atoms): 8 to 12 s each on 16 vCPUs (AMD EPYC, Intel Xeon).", "HSE06 single point, 6 runs (78 to 80 atoms): 17 to 32 s each on 16 vCPUs (AMD EPYC, Intel Xeon)."]}